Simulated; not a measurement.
{"what": "One Ar atom of 25 eV hits bare TiN(100), after adding 8.4 Cl per nm², along the normal, as an ion from a plasma would", "aimed_at": "a point 0.1 Å from the highest atom, which is Cl", "series": "Other records change one of the energy, the projectile, the angle, the aim and the surface.", "method": "Born–Oppenheimer dynamics on r²SCAN forces from plane-wave PAW DFT in VASP, at a cutoff of 400 eV, with the PAW files Ti_sv_GW, N_GW_new, Cl_h and Ar_GW, the Γ point, Gaussian smearing of 0.2 eV and no dipole correction. Our script moved the atoms by velocity Verlet, with a varying time step. The slab was relaxed in r²SCAN, to forces of 0.04 eV/Å, and starts at rest, with no thermal or zero-point motion. The Ar arrives as a neutral atom with 25 eV far from the surface, and stands for an ion that has been neutralised on its way in. The atoms at the slab's back are on weak springs, with friction and a mass of at least 16 daltons, so that they take up the shock as a deep solid would. Atoms over 6.3 Å to the side of the first contact have a weaker friction, which takes up what would have spread sideways, unless the projectile has touched them or they're off their sites. Spin-polarised states are tried as atoms come loose, but only for H and for those with two or more unpaired electrons when free, and not always for fast ones, which can be taken out from 1 Å beyond a bond's length. If a trial's state is lower, and the atom or group that gains the moment is loose, that gets the difference back as motion, having been pulled back by too high a state. Otherwise the difference is lost. Whatever comes clear of the slab is taken out of the cell, and its energy is corrected for the rest of its way by calculating it and the slab apart. The run ends 60 fs after the last atom had 1 eV or was on its way out, or at a limit of time or steps. It goes on for up to 510 fs after the hardest collision while a halogen, or a projectile heavier than He, is driven in and most of the energy is potential, since it may then rebound. If a bond has changed, an atom other than H is over 2 Å from its place, or the slab has gained or lost an atom, it's then relaxed with its back held, which is a sudden quench.", "surface": "The slab was cut from the bulk crystal, with 4 atomic layers. The lowest 2 are held at the bulk's places. The modified layer is the lowest of 6,314 structures that a search on learned potentials tried, of which r²SCAN+rVV10 in our DFT code relaxed and ranked the best. It needn't be the form that a plasma leaves. For this impact it was repeated sideways, to 3.5 times the area. The cell is Ti₁₁₂Cl₂₁N₁₁₂, over 250 Å², and 8.7 Å thick. Here only 56 atoms count as its back, and the rest are free. Before the impact, as judged by distance, 21 of the cell's 21 Cl atoms are already bonded to the host.", "known_errors": "This is one trajectory, and no yield or mean. The first collision changes smoothly with the aim and the energy, but what leaves and what damage stays can change wholly with a shift of a few tenths of an Å, as a real surface's vibrations would bring. The surface is undamaged, where one under a plasma is soon disordered. The electrons stay in their ground state, so an ion's neutralisation energy and any heating of the electrons are left out. The usual cells' sizes and frictions were tested with the learned potential NEP89 and a ZBL repulsion, on 780 impacts of Ar at 25 to 75 eV on 13 surfaces, against cells of about 800 to 1,500 atoms, which for the amorphous ones were wider but no deeper. The projectile's fate was the same in 97%, and the energy that it kept differed by a mean 0.4% of the impact's. Where either cell lost an atom off its top, both lost as many in about 70%. The counts of broken bonds differed by 28% of their mean. This sort of impact hasn't been checked against measurements.", "depths": "Depths count down from the host's top, which is the highest atom of its own elements in the slab at rest, outside any loose molecule, and are negative above that. Bonds are judged by distance.", "first_atoms_near_the_line_of_flight_in_r²SCAN": [{"atom": "Cl", "depth_Å": -2.2, "off_the_line_by_Å": 0.1, "bonded_to": "1 Ti", "its_shortest_bond_Å": 2.2, "Bader_charge_e": -0.5}, {"atom": "Ti", "depth_Å": 0.0, "off_the_line_by_Å": 0.1, "bonded_to": "1 Cl and 5 N", "its_shortest_bond_Å": 2.13, "Bader_charge_e": 1.99}, {"atom": "N", "depth_Å": 2.27, "off_the_line_by_Å": 0.1, "bonded_to": "6 Ti", "its_shortest_bond_Å": 2.06, "Bader_charge_e": -1.79}, {"atom": "Ti", "depth_Å": 4.41, "off_the_line_by_Å": 0.1, "bonded_to": "6 N", "its_shortest_bond_Å": 2.07, "Bader_charge_e": 1.78}], "outcome_in_r²SCAN": "The Ar is reflected, and keeps 1.78 eV (7.1% of its energy). Nothing else leaves within 297 fs. No bond is left broken or new.", "the_trajectory_in_r²SCAN": {"fs": 297, "steps": 131, "the_projectile's_greatest_depth_Å": -3.29, "its_closest_approaches_Å": {"Cl": 1.59}, "what_came_clear": [{"what": "Ar", "through": "the top", "clear_after_fs": 144, "kinetic_energy_far_away_eV": 1.78, "degrees_from_the_normal": 32, "turned_by_degrees": 148, "cost_of_the_rest_of_its_way_when_taken_out_eV": 0.03}], "greatest_kinetic_energy_of_one_of_the_slab's_atoms_eV": {"Ti": {"in_the_trajectory": 14.02, "from_a_head-on_collision_of_two_free_atoms": 24.8}, "N": {"in_the_trajectory": 3.18, "from_a_head-on_collision_of_two_free_atoms": 19.22}, "Cl": {"in_the_trajectory": 9.83, "from_a_head-on_collision_of_two_free_atoms": 24.91}}, "where_the_energy_is_at_the_end_eV": {"the_motion_of_all_that_left": 1.78, "the_motion_of_all_that_stayed": 7.39, "potential_energy": 7.39, "taken_up_by_friction": 8.29, "lost_by_the_total's_error": 0.14}, "some_steps": {"columns": ["fs", "the projectile's depth, Å", "its kinetic energy, eV", "its nearest atom, Å", "the slab's kinetic energy, eV", "the potential energy, eV"], "rows": [[1.2, -5.87, 25.02, "Cl 3.67", 0.0, -0.02], [7.1, -5.22, 24.93, "Cl 3.02", 0.0, 0.07], [13.1, -4.57, 23.79, "Cl 2.38", 0.02, 1.15], [19.4, -3.93, 17.1, "Cl 1.80", 0.73, 7.14], [26.1, -3.46, 4.44, "Cl 1.59", 6.94, 13.63], [35.5, -3.29, 0.26, "Cl 2.05", 11.29, 13.48], [62.6, -3.74, 1.68, "Cl 3.02", 9.03, 14.22], [85.7, -4.29, 1.79, "Cl 3.28", 7.61, 14.27], [108.1, -4.85, 1.81, "Cl 3.50", 11.27, 9.19], [129.8, -5.4, 1.82, "Cl 3.80", 10.93, 8.31], [170.4, null, null, null, 8.99, 8.84], [294.2, null, null, null, 7.09, 7.77]]}}, "the_hardest_collision": {"about": "The step with the greatest force on the projectile, before anything had left. Its potential energy counts from the slab at rest and the projectile far away, and is a single point in each method on r²SCAN's structures. ", "fs": 26.1, "depth_Å": -3.46, "nearest_atom": "Cl", "distance_Å": 1.59, "r²SCAN_force_eV_per_Å": 31.6, "the_projectile's_kinetic_energy_eV": 4.44, "potential_energy_eV": {"r²SCAN": 13.63, "r²SCAN+rVV10": 13.48, "PBEsol": 12.86, "RPBE": 13.85}, "the_methods'_spread": "0.99 eV, which is 4% of the impact's energy"}, "starting_structure": {"about": "36 atoms at and beneath the first contact, relaxed in r²SCAN. All places are in Cartesian Å, with x and y from the aim, and z from the host's top. The line of flight crosses x = y = 0 at z = 2.19.", "cell": [[12.673, 8.449, 0.0], [-4.224, 16.897, 0.0], [0.0, 0.0, 22.7]], "atoms": ["Cl -0.09 -0.04 2.20", "Cl 4.13 -0.04 2.20", "Cl 2.02 2.51 2.17", "Cl 2.02 -2.58 2.17", "Cl -2.21 2.51 2.17", "Cl -2.20 -2.58 2.17", "Ti -0.09 -0.03 0.00", "Ti 4.13 -0.04 0.00", "Ti -4.32 -0.04 0.00", "Ti 2.02 2.13 -0.03", "Ti 2.02 -2.20 -0.03", "Ti -2.21 2.14 -0.03", "Ti -2.21 -2.20 -0.03", "N 2.02 -0.03 -0.25", "N -2.21 -0.03 -0.25", "N -0.10 2.08 -0.27", "N -0.09 -2.15 -0.27", "N 4.13 2.08 -0.27", "N 4.13 -2.15 -0.27", "Ti -0.09 4.19 -0.34", "Ti -0.09 -4.26 -0.34", "N 2.02 4.19 -0.34", "N 2.02 -4.26 -0.34", "N -2.21 4.19 -0.34", "N -0.09 -0.03 -2.27", "N 4.13 -0.03 -2.27", "N 2.02 2.07 -2.28", "N 2.02 -2.14 -2.28", "N -2.21 2.07 -2.28", "N -2.21 -2.14 -2.28", "Ti 2.02 -0.03 -2.29", "Ti -2.21 -0.03 -2.29", "N -0.09 4.19 -2.30", "Ti -0.09 2.02 -2.33", "Ti -0.09 -2.09 -2.33", "Ti -0.09 -0.03 -4.41"]}, "run_times": ["r²SCAN relaxation in VASP (245 atoms): 11,644 s on 60 vCPUs (Intel Xeon).", "single points of a free atom or molecule in VASP, in several spin states (r²SCAN) (1 atoms): 32 s on 16 vCPUs (AMD EPYC).", "a leg of a r²SCAN trajectory in VASP, 6 runs (246 atoms): 12,300 to 31,251 s each on 60 vCPUs (AMD EPYC, Intel Xeon).", "single points in VASP (r²SCAN, r²SCAN+rVV10, PBEsol, RPBE), 2 runs (245 to 246 atoms): 2,732 to 4,187 s each on 60 vCPUs (AMD EPYC, Intel Xeon).", "single points of a free atom or molecule in VASP, in several spin states (r²SCAN, r²SCAN+rVV10, PBEsol, RPBE) (1 atoms): 54 s on 16 vCPUs (AMD EPYC).", "r²SCAN relaxation in VASP, after an impact (245 atoms): 4,839 s on 60 vCPUs (Intel Xeon).", "r²SCAN single point in VASP, with Bader's charges by critic2 (245 atoms): 2,242 s on 60 vCPUs (Intel Xeon)."]}